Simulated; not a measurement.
{"material": "I4/mmm TiGa₃(101) on P4₁2₁2 TeO₂(100)", "family": "metals on semiconductors and insulators", "design": {"substrate": "TeO2", "film": "TiGa3", "fit": 1}, "method": "One abrupt interface between two stoichiometric slabs in vacuum, at 0 K, with the film strained to the substrate. Indices are on the axes of each space group's standard setting. Each crystal was relaxed beforehand in r²SCAN+rVV10 in VASP. The learned potential PET-MAD ranked its faces and endings, and with D3 chose the arrangement, and but for magnetic metals and some other magnets set the film's thinning and inner displacements and each slab's far face, which DFT holds as they are. r²SCAN+rVV10 in our DFT code (PAW, 480 eV, dipole correction) relaxed up to 6 Å on each side of the interface, and the same atoms of each slab alone, for up to three pairs of endings. The values are those of the pair with the highest work of separation less the cost of its two cuts, which is the potential's less what the bare slabs gain in DFT. Band edges are those of the unstrained bulk crystals in HSE06, plus any spin–orbit shift from r²SCAN in VASP, lined up by the atoms' potentials in each slab's middle, and followed to the interface along any field there.", "check_against_measurements": {"summary": "The barriers were compared with published measurements on 249 pairs, whatever face was measured and with a pair's two barriers related by its measured gap, and were 0.45 eV off for electrons and 0.53 for holes (root mean square), with the largest misses on wide gaps. Their differences between two substrates under one metal beat predicting none, though for electrons only narrowly without the gaps of over 5 eV, but those between two metals on one substrate didn't: they were 0.44 eV off against 0.38, though 70% of those measured at 0.2 eV or more had the right sign. The works were compared with those of 62 pairs, mostly from liquid drops on ceramics or glass and then raised by 28% (the median by which the solid metals' calculated surface energies exceed their liquids' measured surface tensions), and were 0.76 J/m² too high on average, most of all on nitrides, SiC and diamond, and their differences were worse than predicting none (1.04 against 0.54 J/m²). The dipole is unchecked. Where two metals' barriers were calculated to differ by 0.65 eV or more, the measured difference was typically a third of that, so a ranking of metals is the calculation's, and may not hold in real contacts. The 25 electron barriers that were calculated at 0.6 eV or less, with 1.5 eV or more for holes, were 0.5 eV too low on average. About a fifth of the library was added after this comparison: most of its magnets, ordered alloys and semimetals, every crystal of over 24 atoms, and those with Pr, Nd or a noble gas. Eleven electron barriers with those metals, seven of them Cr's, were then 0.77 eV off, or 0.43 without Cr on BN, which was 2.2 eV too low. Three more were stopped unfinished.", "properties": {"electron barrier": {"bar": "missed, with an error in a change of substrate of 0.63 eV, against a bar of 0.40 and 1.31 for predicting no change", "least_change_taken_as_resolved": "0.65 eV"}, "hole barrier": {"bar": "missed, with an error in a change of substrate of 0.80 eV, against a bar of 0.40 and 1.71 for predicting no change", "least_change_taken_as_resolved": "0.8 eV"}}, "failed": {"a barrier's change between two metals on one substrate": "an error of 0.44 eV, against a bar of 0.40 and 0.38 for predicting no change", "work of separation": "an error in a change of 1.04 J/m², against a bar of 0.45 and 0.54 for predicting no change"}}, "known_limit": "Against measurements of liquid metals on crystals with a gap, this method's works of separation did worse than predicting no change. They are those of ideal, clean faces, and can be many times the measured ones, above all on diamond, SiC and nitrides.", "warnings": ["Nothing tests how far the two crystals would react in time, or whether this interface could be grown. Other faces, endings or oxygen contents can give very different values."], "caution": "Some of these results are doubtful; see the notes after them.", "substrate": {"formula": "TeO2", "space_group": "P4_12_12", "lattice_lengths_A": [4.776, 4.776, 7.6], "face": "(100)", "cells_in_the_ending": 1, "outer_planes_before_relaxing": "Te, O at 0.5 Å, O₂ at 1.1 Å, O at 1.6 Å (the cut goes through a plane of Te₂, and leaves it partly filled, with Te)", "on_the_relaxed_bare_face": "each element's outermost atom lies at a depth of 0.0 Å for Te and 0.2 Å for O", "hse06_gap_eV": 4.13, "r2scan_rvv10_gap_without_spin_orbit_coupling_eV": 3.46, "spin_orbit_coupling_included": true, "bare_ionisation_energy_eV": 6.51, "bare_electron_affinity_eV": 2.39}, "film": {"formula": "TiGa3", "space_group": "I4/mmm", "lattice_lengths_A": [3.751, 3.751, 8.709], "face": "(101)", "cells_in_the_ending": 1, "outer_planes_before_relaxing": "Ga, Ti at 0.9 Å, Ga at 1.7 Å, Ga at 2.6 Å", "on_the_relaxed_bare_face": "each element's outermost atom lies at a depth of 0.0 Å for Ga and 1.5 Å for Ti", "note": "The lattice lengths are the unstrained crystal's, and the bare levels the strained film's.", "bare_work_function_eV": 4.48}, "fit": "4 cells of TiGa₃(101) on 2 of TeO₂(100), with [010] along [001], in 72.6 Å² and 160 atoms; the film is strained by +1.3% and +0.7% in the plane and −0.5% along its normal", "values": {"electron_barrier_eV": 1.35, "hole_barrier_eV": 2.77, "work_of_separation_J_per_m2": 2.53, "shortest_distance_across_A": 1.77, "interface_dipole_eV": 0.74}, "standard_errors": {}, "definitions": {"electron_barrier_eV": "The substrate's conduction edge less the Fermi level.", "hole_barrier_eV": "The Fermi level less the substrate's valence edge.", "work_of_separation_J_per_m2": "The energy to part the interface into two relaxed slabs, with the film still strained.", "shortest_distance_across_A": "The shortest distance between an atom of the substrate and one of the film.", "interface_dipole_eV": "How far joining raises the film's levels against the substrate's, from where a common vacuum level puts them."}, "search": ["the learned potential PET-MAD, with D3's dispersion, relaxed 32 placings of 2 pairs of endings, and has a work of separation of 2.69 J/m² for this one", "TeO₂ ends, before relaxing and in one cell of its face, in Te, O at 0.5 Å, O₂ at 1.1 Å, O at 1.6 Å (the cut goes through a plane of Te₂, and leaves it partly filled, with Te)", "TiGa₃ ends, before relaxing and in one cell of its face, in Ga, Ti at 0.9 Å, Ga at 1.7 Å, Ga at 2.6 Å"], "other_endings": ["in the same DFT with TiGa₃ ending in Ga, Ga at 0.9 Å, Ti at 1.7 Å, Ga at 2.6 Å, which ranks 1.05 J/m² behind: electron barrier 2.30 eV, hole barrier 1.83 eV, dipole −0.20 eV and work of separation 1.48 J/m², with a bare work function of 4.49 eV for TiGa₃ and Ga–O nearest across (its joined cell's furthest atom, of O, moved 1.98 Å; less sure, for a rearranged joined cell and the start of a reaction or of mixing)"], "bonding": "shortest distance across 1.77 Å (Ti–O, the film's atom first); contacts within 1.17 times their covalent radii and 0.7 Å of both atoms' shortest: Ti–O 4.1 per nm² at 1.77–1.86 Å, Ga–O 9.6 per nm² at 1.81–2.02 Å, Ga–Te 1.4 per nm² at 2.57 Å, Ti–Te 2.8 per nm² at 2.88–3.18 Å", "structure": {"cell_A": [[0.0, 7.6, 0.0], [-9.552, 0.0, 0.0], [0.0, 0.0, 48.0]], "symbols": "Te O O O O Te Te O O O O Te Te O O O O Te Te O O O O Te Te O O O O Te Te O O O O Te Te O O O O Te Te O O O O Te Te O O O O Te Te O O O O Te Te O O O O Te Te O O O O Te Te O O O O Te Te O O O O Te Te O O O O Te Te O O O O Te Ga Ga Ti Ga Ga Ga Ti Ga Ga Ga Ti Ga Ga Ga Ti Ga Ga Ga Ti Ga Ga Ga Ti Ga Ga Ga Ti Ga Ga Ga Ti Ga Ga Ga Ti Ga Ga Ga Ti Ga Ga Ga Ti Ga Ga Ga Ti Ga Ga Ga Ti Ga Ga Ga Ti Ga Ga Ga Ti Ga Ga Ga Ti Ga", "substrate_atoms": 96, "positions_from_the_learned_potential_A": [[-0.1, 7.51, 7.43], [-1.59, 6.4, 7.61], [-3.12, 4.14, 8.4], [-0.72, 1.51, 8.17], [-3.89, 6.99, 8.99], [-2.53, 5.55, 9.39], [-2.3, 2.03, 9.64], [-1.15, 3.41, 10.22], [-4.05, 5.25, 10.82], [-1.66, 0.58, 10.73], [-3.53, 2.41, 11.28], [-4.66, 3.82, 11.89], [-0.13, 0.01, 12.05], [-1.26, 6.19, 12.6], [-3.04, 4.29, 13.15], [-0.66, 1.41, 13.23], [-3.62, 7.11, 13.73], [-2.5, 5.7, 14.27], [-2.28, 1.9, 14.49], [-1.16, 3.31, 15.04], [-4.12, 5.21, 15.54], [-1.73, 0.49, 15.61], [-3.54, 2.39, 16.11], [-4.67, 3.8, 16.66], [-0.11, 0.0, 16.88], [-1.23, 6.19, 17.43], [-3.04, 4.29, 17.93], [-0.66, 1.41, 18.0], [-3.62, 7.11, 18.5], [-2.5, 5.7, 19.05], [-2.28, 1.9, 19.27], [-1.16, 3.31, 19.81], [-4.12, 5.21, 20.31], [-1.73, 0.49, 20.39], [-3.57, 2.34, 20.96], [-4.66, 3.83, 21.5], [-9.54, 7.55, 21.65], [-1.01, 6.1, 22.25], [-3.16, 4.35, 22.7], [-0.63, 1.42, 22.82], [-3.2, 7.3, 22.86], [-2.53, 5.78, 23.9], [-1.88, 1.53, 24.3], [-0.55, 2.25, 25.45], [-4.22, 6.08, 24.9], [-1.6, 7.41, 24.95], [-3.43, 0.54, 27.08], [-3.52, 3.46, 26.66], [-4.88, 7.51, 7.43], [-6.37, 6.4, 7.61], [-7.9, 4.14, 8.4], [-5.49, 1.51, 8.17], [-8.67, 6.99, 8.99], [-7.31, 5.55, 9.39], [-7.08, 2.03, 9.64], [-5.93, 3.41, 10.22], [-8.83, 5.25, 10.82], [-6.43, 0.58, 10.73], [-8.31, 2.41, 11.28], [-9.44, 3.82, 11.89], [-4.91, 0.01, 12.05], [-6.03, 6.19, 12.6], [-7.82, 4.29, 13.15], [-5.43, 1.41, 13.23], [-8.4, 7.11, 13.73], [-7.27, 5.7, 14.27], [-7.05, 1.9, 14.49], [-5.93, 3.31, 15.04], [-8.9, 5.21, 15.54], [-6.51, 0.49, 15.61], [-8.32, 2.39, 16.11], [-9.44, 3.8, 16.66], [-4.88, 0.0, 16.88], [-6.01, 6.19, 17.43], [-7.82, 4.29, 17.93], [-5.43, 1.41, 18.0], [-8.4, 7.11, 18.5], [-7.27, 5.7, 19.05], [-7.05, 1.9, 19.27], [-5.93, 3.31, 19.81], [-8.9, 5.21, 20.31], [-6.51, 0.49, 20.39], [-8.28, 2.46, 21.0], [-9.5, 3.83, 21.45], [-4.76, 0.07, 21.64], [-5.77, 6.11, 22.36], [-8.07, 4.5, 22.92], [-5.39, 1.33, 23.0], [-8.14, 7.27, 23.19], [-7.05, 5.8, 23.82], [-6.91, 2.17, 24.02], [-6.0, 3.76, 24.31], [-7.36, 6.66, 27.27], [-6.47, 1.31, 25.65], [-7.23, 3.66, 27.3], [-0.87, 5.7, 27.41], [-7.35, 3.37, 40.57], [-5.75, 1.47, 39.93], [-3.91, 3.37, 39.06], [-6.65, 3.38, 38.08], [-4.62, 1.47, 37.31], [-7.44, 1.48, 36.45], [-5.42, 3.37, 35.6], [-8.19, 3.37, 34.74], [-6.17, 1.47, 33.88], [-4.16, 3.38, 33.03], [-6.95, 3.33, 32.18], [-4.89, 1.46, 31.37], [-7.59, 1.49, 30.24], [-5.58, 3.39, 29.8], [-3.71, 5.18, 28.84], [-6.07, 2.0, 27.33], [-2.58, 1.47, 40.57], [-0.98, 7.17, 39.93], [-8.69, 1.47, 39.06], [-1.87, 1.48, 38.08], [-9.4, 7.17, 37.31], [-2.66, 7.18, 36.45], [-0.65, 1.47, 35.6], [-3.41, 1.47, 34.74], [-1.39, 7.17, 33.88], [-8.93, 1.46, 33.04], [-2.15, 1.46, 32.22], [-0.12, 7.23, 31.32], [-2.83, 7.21, 30.4], [-0.89, 1.37, 29.44], [-8.45, 3.56, 28.7], [-4.02, 6.45, 26.66], [-7.35, 7.17, 40.57], [-5.75, 5.27, 39.93], [-3.91, 7.17, 39.06], [-6.65, 7.18, 38.08], [-4.62, 5.27, 37.31], [-7.44, 5.28, 36.45], [-5.42, 7.17, 35.6], [-8.19, 7.17, 34.74], [-6.17, 5.27, 33.88], [-4.15, 7.18, 33.05], [-6.95, 7.21, 32.17], [-4.89, 5.31, 31.4], [-7.55, 5.26, 30.48], [-5.57, 7.22, 29.72], [-3.74, 1.47, 28.58], [-6.18, 5.28, 27.85], [-2.58, 5.27, 40.57], [-0.98, 3.37, 39.93], [-8.69, 5.27, 39.06], [-1.87, 5.28, 38.08], [-9.4, 3.37, 37.31], [-2.66, 3.38, 36.45], [-0.65, 5.27, 35.6], [-3.41, 5.27, 34.74], [-1.39, 3.37, 33.88], [-8.96, 5.25, 33.01], [-2.18, 5.29, 32.22], [-0.12, 3.22, 31.28], [-2.79, 3.29, 30.45], [-0.91, 5.21, 29.95], [-8.33, 6.99, 28.72], [-0.98, 2.75, 27.22]], "relaxed_positions_A": [[-0.1, 7.51, 7.43], [-1.59, 6.4, 7.61], [-3.12, 4.14, 8.4], [-0.72, 1.51, 8.17], [-3.89, 6.99, 8.99], [-2.53, 5.55, 9.39], [-2.3, 2.03, 9.64], [-1.15, 3.41, 10.22], [-4.05, 5.25, 10.82], [-1.66, 0.58, 10.73], [-3.53, 2.41, 11.28], [-4.66, 3.82, 11.89], [-0.13, 0.01, 12.05], [-1.26, 6.19, 12.6], [-3.04, 4.29, 13.15], [-0.66, 1.41, 13.23], [-3.62, 7.11, 13.73], [-2.5, 5.7, 14.27], [-2.28, 1.9, 14.49], [-1.16, 3.31, 15.04], [-4.12, 5.21, 15.54], [-1.73, 0.49, 15.61], [-3.54, 2.39, 16.11], [-4.67, 3.8, 16.66], [-0.11, 0.0, 16.88], [-1.23, 6.19, 17.43], [-3.04, 4.29, 17.93], [-0.66, 1.41, 18.0], [-3.62, 7.11, 18.5], [-2.5, 5.7, 19.05], [-2.28, 1.9, 19.27], [-1.16, 3.31, 19.81], [-4.12, 5.21, 20.31], [-1.73, 0.49, 20.39], [-3.55, 2.34, 20.96], [-4.62, 3.83, 21.51], [-9.53, 7.54, 21.64], [-0.99, 6.13, 22.29], [-3.14, 4.38, 22.71], [-0.6, 1.42, 22.74], [-3.23, 7.31, 22.81], [-2.57, 5.84, 23.9], [-1.85, 1.62, 24.22], [-0.46, 2.37, 25.27], [-4.28, 6.11, 24.81], [-1.65, 7.52, 24.93], [-3.54, 0.31, 27.13], [-3.48, 3.34, 26.69], [-4.88, 7.51, 7.43], [-6.37, 6.4, 7.61], [-7.9, 4.14, 8.4], [-5.49, 1.51, 8.17], [-8.67, 6.99, 8.99], [-7.31, 5.55, 9.39], [-7.08, 2.03, 9.64], [-5.93, 3.41, 10.22], [-8.83, 5.25, 10.82], [-6.43, 0.58, 10.73], [-8.31, 2.41, 11.28], [-9.44, 3.82, 11.89], [-4.91, 0.01, 12.05], [-6.03, 6.19, 12.6], [-7.82, 4.29, 13.15], [-5.43, 1.41, 13.23], [-8.4, 7.11, 13.73], [-7.27, 5.7, 14.27], [-7.05, 1.9, 14.49], [-5.93, 3.31, 15.04], [-8.9, 5.21, 15.54], [-6.51, 0.49, 15.61], [-8.32, 2.39, 16.11], [-9.44, 3.8, 16.66], [-4.88, 0.0, 16.88], [-6.01, 6.19, 17.43], [-7.82, 4.29, 17.93], [-5.43, 1.41, 18.0], [-8.4, 7.11, 18.5], [-7.27, 5.7, 19.05], [-7.05, 1.9, 19.27], [-5.93, 3.31, 19.81], [-8.9, 5.21, 20.31], [-6.51, 0.49, 20.39], [-8.28, 2.45, 20.97], [-9.49, 3.82, 21.44], [-4.79, 0.09, 21.65], [-5.81, 6.14, 22.32], [-8.02, 4.47, 22.86], [-5.41, 1.34, 22.99], [-8.16, 7.25, 23.19], [-7.06, 5.78, 23.78], [-6.91, 2.16, 24.05], [-6.0, 3.74, 24.36], [-7.4, 6.61, 27.28], [-6.46, 1.28, 25.64], [-7.22, 3.57, 27.36], [-0.97, 5.75, 27.44], [-7.36, 3.33, 40.61], [-5.76, 1.43, 39.97], [-3.92, 3.33, 39.09], [-6.65, 3.34, 38.11], [-4.63, 1.43, 37.34], [-7.44, 1.44, 36.49], [-5.43, 3.33, 35.64], [-8.19, 3.33, 34.78], [-6.17, 1.43, 33.92], [-4.16, 3.34, 33.06], [-6.94, 3.3, 32.18], [-4.89, 1.43, 31.42], [-7.6, 1.45, 30.29], [-5.51, 3.38, 29.84], [-3.75, 5.2, 28.88], [-6.03, 1.97, 27.35], [-2.58, 1.43, 40.61], [-0.98, 7.13, 39.97], [-8.7, 1.43, 39.09], [-1.88, 1.44, 38.11], [-9.41, 7.13, 37.34], [-2.67, 7.14, 36.49], [-0.65, 1.43, 35.64], [-3.42, 1.43, 34.78], [-1.4, 7.13, 33.92], [-8.93, 1.42, 33.07], [-2.15, 1.43, 32.26], [-0.12, 7.2, 31.35], [-2.81, 7.16, 30.47], [-0.95, 1.37, 29.44], [-8.51, 3.48, 28.71], [-4.26, 6.3, 26.6], [-7.36, 7.13, 40.61], [-5.76, 5.23, 39.97], [-3.92, 7.13, 39.09], [-6.65, 7.14, 38.11], [-4.63, 5.23, 37.34], [-7.44, 5.24, 36.49], [-5.43, 7.13, 35.64], [-8.19, 7.13, 34.78], [-6.17, 5.23, 33.92], [-4.15, 7.16, 33.1], [-6.95, 7.17, 32.2], [-4.91, 5.27, 31.47], [-7.61, 5.23, 30.5], [-5.61, 7.14, 29.8], [-3.76, 1.28, 28.59], [-6.24, 5.24, 27.94], [-2.58, 5.23, 40.61], [-0.98, 3.33, 39.97], [-8.7, 5.23, 39.09], [-1.88, 5.24, 38.11], [-9.41, 3.33, 37.34], [-2.67, 3.34, 36.49], [-0.65, 5.23, 35.64], [-3.42, 5.23, 34.78], [-1.4, 3.33, 33.92], [-8.95, 5.22, 33.04], [-2.18, 5.23, 32.25], [-0.11, 3.19, 31.32], [-2.74, 3.23, 30.39], [-0.96, 5.17, 29.94], [-8.39, 6.98, 28.7], [-0.9, 2.79, 27.08]], "largest_force_eV_per_A": 0.077}, "notes_on_the_results": {"warnings": ["TeO₂'s bare levels, and so the dipole, are those of its partly filled plane, and may be far from a real surface's. So may the line-up, where the crystals hardly bond.", "The joined cell has rearranged, moving an atom of O in TeO₂ by 3.0 Å and an atom of Ga in TiGa₃ by 3.1 Å, and another search could end elsewhere.", "The crystals have begun to react or mix, and the values include that. These atoms have lost at least half of their shortest bonds to their own crystal, and are bonded to the other: 2 O of TeO₂ (from Te to Ga), 3 O of TeO₂ (from Te to Ti), 2 Te of TeO₂ (from O to Ga), 1 Ga of TiGa₃ (from Ga to O) and 1 Ga of TiGa₃ (from Ti to O).", "Alone, the slab of TiGa₃ has rearranged, moving an atom of Ga by 2.8 Å, much as in the joined cell. Its bare levels are that slab's, and the work is measured against it."]}, "run_times": ["structure search with the learned potential PET-MAD and D3 (160 atoms): 936 s on 16 vCPUs (AMD EPYC).", "r²SCAN+rVV10 potentials and edges of a bulk crystal in our DFT code (12 atoms): 5 s on 16 vCPUs (AMD EPYC).", "HSE06 band edges of a bulk crystal in our DFT code (12 atoms): 10 s on 16 vCPUs (AMD EPYC).", "r²SCAN+rVV10 relaxation of a slab in our DFT code, 5 runs (64 to 160 atoms): 55 to 701 s each on 16 vCPUs (Intel Xeon).", "r²SCAN+rVV10 single point of a slab in our DFT code, 5 runs (64 to 160 atoms): 73 to 538 s each on 16 vCPUs (Intel Xeon)."]}